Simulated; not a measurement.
{"property": "nucleation of a metal on a surface: a small cluster, flat against heaped", "metal": "Nb", "atoms": 2, "substrate": "bare ZrN(100)", "series": ["Nb clusters on bare ZrN(100), by the number of atoms", "Clusters of 2 atoms on bare ZrN(100), by the metal", "Clusters of 2 Nb atoms, by the substrate"], "slab": "The slab was cut from the bulk crystal, with 4 atomic layers. The lowest 2 are held at the bulk's places. Its cell has 104 atoms. ", "method": "Plane-wave PAW DFT, with a dipole correction, a 3×3 k-mesh and 0.15 eV of Gaussian smearing, from which the energies are extrapolated to none. r²SCAN+rVV10 (cutoff 510 eV) chose the structures. RPBE (510 eV) and PBEsol (510 eV) relaxed those again wherever they give a value, with no wider search. All are on r²SCAN+rVV10's lattice. In the DFT code each final energy had a search for lower electronic states with collinear spins, which doesn't try every magnetic order. There is no spin–orbit, zero-point or thermal term, and no vibrations were calculated. The free atom is in each method's lowest state, which needn't be the real atom's.", "search": "The learned potentials PET-MAD-S v1.6.0 and PET-OMat-S v1.0.0 (with D3) and a third one relaxed 350 random, grown and altered starts, and any that split or came within 4.3 Å of its periodic image was dropped. r²SCAN+rVV10 at 450 eV on a 2×2 k-mesh shifted off Γ began to relax 3 of their low structures, and went on with 1, of which 1 had the full settings. A potential also chose some of the relaxations' steps, but every structure here ends on DFT's own forces (at most 0.06 eV/Å, or 0.08 in the other relaxed methods).", "definitions": "A cluster is heaped if an atom sits on top of others, or stands over 1.2 Å above one and clearly further from the slab, so an upright one counts. Any other is called flat, and can be tilted, puckered or even three-dimensional. Either may be a saddle. One under which a bond of the slab has parted counts apart, as reacted. Reactions, alloying and defects weren't searched for. But for their difference, the energies are of the lower of flat and heaped, and a positive binding is a gain.", "known_errors": "This method missed our own marks against measurements. In r²SCAN+rVV10, dimers' binding on metals had a median error of 47% (0.09 eV; always guessing the measured median gives 34%), too strong in 6 of 14, with the right sign in 10 of 11 changes over 0.1 eV. Lone atoms' binding, nearly all on metals, had a median error of 26% (0.53 eV; always guessing the measured median gives 15%), too strong in 21 of 26, with the right sign in 48 of 62 changes over 0.1 eV. Whether the flat cluster of six is the lower gave the observed wetting in 50 of 59 pairs, and wrongly said 'wets' in 9 and 'does not wet' in 0, while guessing that metals alone are wetted gets 50. No nitride, silica or passivated face was among these. A search of twice the effort from another seed, on 25 random pairs of this sort, ended over 0.1 eV lower for 8 of 129 structures and as much higher for 1 (by at most 1.2 eV, or 11% of that one's binding against free atoms). It found 6 forms that the first hadn't, and missed 3. With a denser mesh (and a metal one layer thicker) or a wider sheet, the binding per atom of 12 clusters of four against free atoms moved by at most 0.09 eV (2%). Heaped less flat moved by at most 0.11 eV (10% of its mean size), but for one case whose new search missed the lowest heap, by 2.0 eV.", "doubts": ["Some of these results are doubtful; see the notes after them."], "energies_eV": {"binding per atom, against lone adatoms": {"r²SCAN+rVV10": 0.95, "RPBE": 1.03, "PBEsol": 1.15}, "binding of the last atom, against a lone adatom": {"r²SCAN+rVV10": 1.9, "RPBE": 2.07, "PBEsol": 2.29}, "energy per atom over the bulk metal": {"r²SCAN+rVV10": 1.94, "RPBE": 1.94, "PBEsol": 2.0}, "binding per atom, against free atoms": {"r²SCAN+rVV10": 4.82, "RPBE": 4.45, "PBEsol": 5.7}}, "agreement_on_the_sign": {"binding per atom, against lone adatoms": "all 3 methods agree"}, "forms_not_found": {"heaped": "The potentials' search gave no heaped structure, so DFT tried none."}, "structures_in_r²SCAN+rVV10": {"surface_cell_ang": [[11.67, 0.0], [0.0, 11.67]], "flat": {"shape": "a line", "raised_atoms": 0, "distances_between_neighbours_ang": [2.32], "each_atom's_nearest_in_the_slab_ang": ["N 2.09", "N 2.09"], "heights_over_the_clean_slab's_highest_atom_but_H_ang": [1.96, 1.96], "largest_move_of_a_slab_atom_but_H_ang": 0.16, "bader_charge_e": -0.16, "atoms'_Hirshfeld_moments_muB": [0.2, 0.2], "moment_of_the_cell_muB": 0.6, "work_function_eV": 2.92, "binding_within_the_cluster_lifted_off_and_frozen_eV": 3.07, "binding_of_that_frozen_cluster_to_the_slab_eV": 6.58, "distance_to_its_periodic_image_ang": 9.8, "atoms_from_its_middle_ang": ["Nb 0.97 -0.64 0.00", "Nb -0.97 0.64 0.00"], "nearest_slab_atoms_ang": ["N 1.31 -0.87 -2.05", "N -1.31 0.88 -2.05", "Zr -0.98 -1.46 -2.03", "Zr 0.98 1.46 -2.03", "Zr 1.79 -3.16 -2.01", "Zr -1.80 3.17 -2.01", "Zr 3.62 -0.43 -2.01", "Zr -3.62 0.44 -2.01"]}}, "lone_adatom": {"binding_against_the_free_atom_eV": {"r²SCAN+rVV10": 3.87, "RPBE": 3.42, "PBEsol": 4.56}, "in_r²SCAN+rVV10": {"each_atom's_nearest_in_the_slab_ang": ["N 1.97"], "heights_over_the_clean_slab's_highest_atom_but_H_ang": [1.82], "largest_move_of_a_slab_atom_but_H_ang": 0.15, "bader_charge_e": -0.22, "atoms'_Hirshfeld_moments_muB": [0.0], "moment_of_the_cell_muB": 0.0, "work_function_eV": 2.49}}, "free_atom's_unpaired_electrons": {"r²SCAN+rVV10": 5.0, "RPBE": 5.0, "PBEsol": 5.0}, "bulk_metal_cohesive_energy_eV": {"r²SCAN+rVV10": 6.76, "RPBE": 6.39, "PBEsol": 7.7}, "clean_slab_in_r²SCAN+rVV10": {"work_function_eV": 2.29}, "notes_on_the_results": {"doubts": ["The program questioned the state or energy of the free atom in PBEsol (fractionally_occupied_shell)."]}, "run_times": ["relaxations with a learned potential, and not DFT, 3 runs (105 to 106 atoms): 6 to 9 s each on one shared H100.", "search for a cluster's structures on the learned potential PET-MAD-S v1.6.0, 2 runs (105 to 106 atoms): 213 to 511 s each on 8 vCPUs (AMD EPYC).", "search for a cluster's structures on the learned potential PET-OMat-S v1.0.0, 2 runs (105 to 106 atoms): 155 to 248 s each on 8 vCPUs (AMD EPYC, Intel Xeon).", "r²SCAN+rVV10 points of a first look at a cluster, in the DFT code, 2 runs (105 to 106 atoms): 11 to 12 s each on one H100.", "r²SCAN+rVV10 points of a first look at a cluster (first steps chosen on PET-MAD-S v1.6.0, corrected to them), in the DFT code, 2 runs (105 to 106 atoms): 31 to 35 s each on one H100.", "r²SCAN+rVV10 points of a first look at a cluster (first steps chosen on PET-OMat-S v1.0.0, corrected to them), in the DFT code, 2 runs (105 to 106 atoms): 20 to 21 s each on one H100.", "r²SCAN+rVV10 points that relax a cluster, with the search for lower states (first steps chosen on PET-MAD-S v1.6.0, corrected to them), in the DFT code (106 atoms): 208 s on one H100.", "RPBE points that relax a cluster, with the search for lower states (first steps chosen on PET-MAD-S v1.6.0, corrected to them), in the DFT code (106 atoms): 70 s on one H100.", "PBEsol points that relax a cluster, with the search for lower states (first steps chosen on PET-MAD-S v1.6.0, corrected to them), in the DFT code (106 atoms): 43 s on one H100.", "r²SCAN+rVV10 single points of a cluster lifted off its slab, with the search for lower states, in the DFT code (2 atoms): 25 s on one H100.", "r²SCAN+rVV10 relaxation of a clean slab (104 atoms): 687 s on 16 vCPUs (AMD EPYC).", "test of whether clusters break a slab's bonds, on the learned potential PET-MAD-S v1.6.0 (108 atoms): 166 s on 4 vCPUs (AMD EPYC).", "test of whether clusters break a slab's bonds, on the learned potential PET-OMat-S v1.0.0 (108 atoms): 116 s on 4 vCPUs (AMD EPYC).", "drawing of a cluster's random starts, 14 runs (105 to 110 atoms): 2 to 4 s each on 4 vCPUs (AMD EPYC, Intel Xeon).", "r²SCAN+rVV10 points that relax a cluster, with the search for lower states (first steps chosen on PET-OMat-S v1.0.0, corrected to them), in the DFT code (105 atoms): 168 s on one H100.", "RPBE relaxation of a clean slab, 2 runs (104 atoms): 42 to 784 s each on 16 vCPUs (AMD EPYC).", "RPBE points that relax a cluster, with the search for lower states (first steps chosen on PET-OMat-S v1.0.0, corrected to them), in the DFT code (105 atoms): 46 s on one H100.", "PBEsol relaxation of a clean slab, 2 runs (104 atoms): 45 to 915 s each on 16 vCPUs (AMD EPYC).", "PBEsol points that relax a cluster, with the search for lower states (first steps chosen on PET-OMat-S v1.0.0, corrected to them), in the DFT code (105 atoms): 45 s on one H100.", "r²SCAN+rVV10 single point of a clean slab, with the search for lower states, in the DFT code (104 atoms): 641 s on 16 vCPUs (AMD EPYC).", "r²SCAN+rVV10 states of a free atom in the DFT code (1 atoms): 89 s on 8 vCPUs (AMD EPYC).", "r²SCAN+rVV10 relaxation of a bulk metal in the DFT code (1 atoms): 17 s on 8 vCPUs (AMD EPYC).", "RPBE single point of a clean slab, with the search for lower states, in the DFT code (104 atoms): 380 s on 16 vCPUs (AMD EPYC).", "RPBE states of a free atom in the DFT code (1 atoms): 28 s on 8 vCPUs (AMD EPYC).", "RPBE relaxation of a bulk metal in the DFT code (1 atoms): 11 s on 8 vCPUs (AMD EPYC).", "PBEsol single point of a clean slab, with the search for lower states, in the DFT code (104 atoms): 379 s on 16 vCPUs (AMD EPYC).", "PBEsol states of a free atom in the DFT code (1 atoms): 17 s on 8 vCPUs (AMD EPYC).", "PBEsol relaxation of a bulk metal in the DFT code (1 atoms): 14 s on 8 vCPUs (AMD EPYC)."]}